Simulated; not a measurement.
{"formula": "Cs3LaTe2O9", "space_group": "P6_3/mmc", "property": "orbital make-up of the electronic states", "method": {"name": "r²SCAN, with Löwdin's projections of the states", "program": "our DFT code", "known_error": "In our tests on 61 crystals, our DFT code and VASP agreed within 0.05 eV on a centre and 1 point on a share nine times in ten, but another choice of orbitals often changes a share by 10 to 60% of itself, and typically moves a centre by 0.1 eV, or by 0.3 for an early metal's d and 0.7 for a metal's p."}, "notes": ["Our DFT code projects the states on free atoms' orbitals, made orthogonal by Löwdin's method, and our own script averages over energy, so counts and shares are approximate.", "A shell's centre is the mean energy of the middle 80% of its filled states, over all its element's atoms, and its marks are the means around their 10% and 90% points. Its count includes its share of the bonds, so a formally empty shell has one too.", "What a shell has below the lowest energy that is counted, as in the 2s bands of N, O and F, is left out, so its count can be short.", "Energies are from the valence-band top, and states are counted down to −12 eV, or −17 for Cs 5p and Te 5s. A shell may have gaps between its marks, so its centre is a mean and needn't be a level. Weight in a distant band can pull a mark far out, and the centre too.", "The shares of the highest filled and the lowest empty state are means over any states that are degenerate with them. Those within 0.3 eV can differ, since a flatter band nearby can outweigh that state.", "The rest of the states lies in shells that aren't named, such as most elements' outer s, or in no orbital, as between the atoms. Most metals' empty p shells aren't projected on, so their neighbours' counts and shares take in part of that weight.", "The empty d shell of Cs isn't projected on, so the other atoms' shares take in part of that weight.", "The d shell of La is wide enough to take in part of the neighbours' states, so its weight in the filled states can be too high.", "The f shell of La is empty in the free atom, so its count is mixed in from other states, and its weight in the filled states depends much on the projection.", "r²SCAN puts the empty f levels of La too low, so their share of the lowest empty states can be too high.", "These states are calculated without spin–orbit coupling, which would split Cs 5p and Te 5p.", "The remaining notes are on the crystal's structure and ground state.", "The gap in r²SCAN is typically 20 to 30% too narrow, by our tests."], "structure": {"cell": {"a": 6.358, "c": 14.855}, "sites": [["Cs", "2b", 0, 0, 0.25], ["Cs", "4f", "1/3", "2/3", 0.1053], ["La", "2a", 0, 0, 0], ["Te", "4f", "1/3", "2/3", 0.6534], ["O", "6h", 0.5359, 0.0718, 0.25], ["O", "12k", 0.1853, 0.3706, 0.5892]], "relaxed_in": "r²SCAN", "starting_structure": "a guess, made by putting other elements into another crystal's structure, and relaxing or resizing it with learned potentials"}, "values": {"filled_shells": {"Cs 5p": {"electrons_per_atom": 5.9, "centre_eV": -6.12, "lower_mark_eV": -6.5, "upper_mark_eV": -4.4}, "La 5d": {"electrons_per_atom": 1.2, "centre_eV": -3.02, "lower_mark_eV": -6.7, "upper_mark_eV": -1.0}, "La 4f": {"electrons_per_atom": 0.2, "centre_eV": -1.79, "lower_mark_eV": -4.9, "upper_mark_eV": -0.7}, "Te 5s": {"electrons_per_atom": 0.7, "centre_eV": -9.1, "lower_mark_eV": -10.4, "upper_mark_eV": -8.1}, "Te 5p": {"electrons_per_atom": 1.3, "centre_eV": -4.77, "lower_mark_eV": -6.2, "upper_mark_eV": -3.9}, "O 2p": {"electrons_per_atom": 5.0, "centre_eV": -1.88, "lower_mark_eV": -5.3, "upper_mark_eV": -0.5}}, "shares_within_0.3_eV_of_the_valence_band_top_percent": {"O 2p": 98, "the rest": 1}, "shares_within_0.3_eV_of_the_conduction_band_bottom_percent": {"O 2p": 40, "Te 5s": 30, "La 5d": 8, "La 4f": 5, "the rest": 17}, "shares_of_the_highest_filled_state_percent": {"O 2p": 99, "the rest": 1}, "shares_of_the_lowest_empty_state_percent": {"O 2p": 37, "Te 5s": 23, "the rest": 39}}, "ground_state": {"method": "r²SCAN", "program": "our DFT code", "energy_above_hull_meV_per_atom": 0, "magnetic_order": "none"}, "notes_on_the_results": {"notes": ["The highest energy at which Cs 5p holds most of the states is −5.75 eV, and the next band begins 0.50 eV above that."]}, "run_times": {"this_property": ["Our DFT code, r²SCAN single point with density of states (30 atoms, 75 k-points, 400-point k-mesh for the density of states): 40 s on 16 vCPUs (Intel Xeon)."]}}